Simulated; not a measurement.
{"title": "B dissolved in ZrSi₂, between its sites and at its vacancies", "series": ["B in silicides, at vacancies", "B in silicides, between the sites", "Light impurities in ZrSi₂, at Si vacancies", "Light impurities in ZrSi₂, at Zr vacancies", "Light impurities in ZrSi₂, between the sites"], "method": "Plane-wave PAW DFT in VASP 6.6.1, in a neutral periodic cell of the ideal crystal, of fixed size, with no spin–orbit coupling. The supercells have no spin, though PBEsol tested the guest's main structures for a moment. The learned potentials PET-MAD-S 1.6 and PET-OMat-S 1.0 proposed structures and shaped the optimiser's steps, and give none of the values. r²SCAN relaxed them with quicker settings: a coarse 2×2×2 k-mesh, a smearing of 0.2 eV, a cutoff of 400 eV, and softer PAW datasets, some with fewer semicore shells. Those also gave the guest's force constants, by central differences with the host held still. Its final energies are single points at 500 eV, with the recommended or harder datasets, on a 4×4×4 mesh in the coarse mesh's density (Harris's energy), extrapolated from a smearing of 0.1 eV to none. For those each structure was given any symmetry that it had within 0.1 Å, and stretched to those datasets' lattice, which was relaxed at 800 eV. r²SCAN+rVV10, PBEsol and RPBE gave single points at those structures on the coarse mesh, stretched to each one's own lattice (for r²SCAN+rVV10 only to first order, by the pressure), and take r²SCAN's correction for the mesh and its force constants. Each relaxed its own gases and elements.", "search": "Each potential relaxed the guest from starts all over the crystal and within 2.8 Å of each vacancy, and shook the lowest forms. Forms with a neighbour of another element in the vacancy, and the guest at that neighbour's site, were also sought. r²SCAN screened the unlike low ones by single points, and relaxed the likeliest. A lower form can be missed, and the guest meets no other defect or guest. Twenty random cases were searched again, harder and from another seed but with the same potentials. They gave no lower interstitial, and one trap that was 0.04 eV lower. ", "definitions": "A solution energy is that of putting one guest atom in the crystal, in the lowest form found, and is positive where that costs energy. It's static unless it has the zero-point energies, of the guest and the gas alone. At a vacancy the guest may take the empty site or lie beside it, and the removed atom joins its own pure element (diamond-cubic Si; hexagonal close-packed Zr), so those energies are lower in a crystal that is poor in that element, and the sites are not for one equilibrium. A binding energy is that gained when an interstitial guest meets a vacancy that is already there. A solubility is the guests per host atom in equilibrium with 1 bar of each named gas, for an ideal gas and guests that don't meet. Above about −2 it only says how far the guest's activity must fall for the solution to be dilute, and any compound that the guest forms with the host would cap it. Values at a temperature count the guest's own harmonic vibrations and its equivalent places, but not the host's vibrations, expansion, melting or changes of phase, which can be worth a decade or two. A relaxation volume is the defect's swelling of the crystal at a fixed shape: the rise in the cell's pressure times its volume, over the bulk modulus for an even scaling of the perfect crystal. A free crystal's can differ much where the crystal is anisotropic or its atoms shift under pressure, and a small one even in sign. The strain energy is roughly what the even swelling would release, and hasn't been taken off.", "known_errors": "We found no sound measurement for this sort of guest and host, so these values are unchecked. In tests, a still finer mesh moved solution and binding energies by up to 0.07 eV (6%) in eight cases, harder datasets at 600 eV by up to 0.04 eV (1%) in six, and a self-consistent density moved five solution energies by up to 0.03 eV (1%). Seventeen metals' vacancies were within 3% of a second program's. The fine mesh's own correction can be 0.6 eV (20 to 60%), so the other methods, which borrow it, aren't wholly independent. The cell's size wasn't tested. Relaxation volumes come from the coarse mesh, and were up to 12% off for five interstitials, and probably about 20% for copper's vacancy, though one doubtful test gave 50%.", "host": {"name": "ZrSi₂", "structure": "ZrSi₂ type (C49)", "space_group": "Cmcm (63)", "r²SCAN lattice constants, Å": [3.688, 14.867, 3.666], "r²SCAN bulk modulus, under a uniform stretch with no relaxation, GPa": 136, "supercell": "120 sites, about 14 Å or more from their images", "formation energy, eV per atom": {"r²SCAN": -0.66, "r²SCAN+rVV10": -0.68, "PBEsol": -0.76, "RPBE": -0.63}, "r²SCAN mean Bader charges, e": {"Zr": 1.41, "Si": -0.71}}, "forms": {"as an interstitial": {"solution energy, eV": {"from α-rhombohedral B": {"static": {"r²SCAN": 2.45, "r²SCAN+rVV10": 2.43, "PBEsol": 2.37, "RPBE": 2.36}}, "from B₂H₆, leaving H₂": {"static": {"r²SCAN": 2.57, "r²SCAN+rVV10": 2.47, "PBEsol": 2.42, "RPBE": 2.5}, "with zero-point energies": {"r²SCAN": 2.21, "r²SCAN+rVV10": 2.11, "PBEsol": 2.08, "RPBE": 2.15}}}, "agreement": "r²SCAN, r²SCAN+rVV10, PBEsol and RPBE put the static solution energy from α-rhombohedral B from 2.36 to 2.45 eV, a spread of 4% of r²SCAN's value.", "log₁₀ of the solubility in this form": {"under B₂H₆ and H₂": {"100 °C": {"r²SCAN": -26.9, "r²SCAN+rVV10": -25.5, "PBEsol": -25.1, "RPBE": -26.1}, "400 °C": {"r²SCAN": -12.7, "r²SCAN+rVV10": -11.9, "PBEsol": -11.7, "RPBE": -12.3}, "800 °C": {"r²SCAN": -6.0, "r²SCAN+rVV10": -5.5, "PBEsol": -5.4, "RPBE": -5.7}}}, "r²SCAN's lowest form": {"form": "The guest is on a site of Si, 0.32 Å from its centre. An atom of Si (2.0 Å from the guest) lies off the sites, or shares one.", "guest's nearest atoms' distances, Å": {"Si": [2.04, 2.1, 2.1]}, "guest's Bader charge, e": -1.68, "guest's Bader volume, Å³": 14.1, "quanta of the guest's vibrations, meV": [39, 60, 69], "relaxation volume, Å³": 3.5, "strain energy of the fixed cell, eV": 0.0, "atoms around the guest (x y z from it, Å)": "Si 0.00 -2.04 0.00; Si 0.00 1.14 -1.77; Si 0.00 1.14 1.77; Zr 1.84 2.02 0.00; Zr -1.84 2.02 0.00; Zr -1.83 -1.12 1.80; Zr -1.83 -1.12 -1.80; Zr 1.83 -1.12 1.80; Zr 1.83 -1.12 -1.80"}}, "at the Si vacancy": {"site": "Si has 2 kinds of site, and its lowest vacancy found is on the Wyckoff site 4c with or without the guest.", "lone vacancy's formation energy, eV": {"r²SCAN": 0.84, "r²SCAN+rVV10": 0.94, "PBEsol": 1.29, "RPBE": 0.91}, "solution energy, with the making of the vacancy, eV": {"from α-rhombohedral B": {"static": {"r²SCAN": 0.27, "r²SCAN+rVV10": 0.29, "PBEsol": 0.58, "RPBE": 0.39}}, "from B₂H₆, leaving H₂": {"static": {"r²SCAN": 0.39, "r²SCAN+rVV10": 0.32, "PBEsol": 0.64, "RPBE": 0.53}, "with zero-point energies": {"r²SCAN": 0.03, "r²SCAN+rVV10": -0.04, "PBEsol": 0.28, "RPBE": 0.17}}}, "binding energy, eV": {"static": {"r²SCAN": 3.02, "r²SCAN+rVV10": 3.09, "PBEsol": 3.07, "RPBE": 2.89}, "with zero-point energies": {"r²SCAN": 3.03, "r²SCAN+rVV10": 3.09, "PBEsol": 3.08, "RPBE": 2.89}}, "agreement": "r²SCAN, r²SCAN+rVV10, PBEsol and RPBE put the static binding energy from 2.89 to 3.09 eV, a spread of 7% of r²SCAN's value.", "log₁₀ of the vacancies per host atom that would trap half of the guests": {"100 °C": {"r²SCAN": -41.4, "r²SCAN+rVV10": -42.3, "PBEsol": -42.1, "RPBE": -39.6}, "400 °C": {"r²SCAN": -23.2, "r²SCAN+rVV10": -23.7, "PBEsol": -23.6, "RPBE": -22.2}, "800 °C": {"r²SCAN": -14.8, "r²SCAN+rVV10": -15.1, "PBEsol": -15.0, "RPBE": -14.1}}, "in r²SCAN": {"form": "The guest is on a site of Si, 0.27 Å from its centre.", "guest's nearest atoms' distances, Å": {"Si": [2.09, 2.09]}, "guest's Bader charge, e": -1.54, "guest's Bader volume, Å³": 15.6, "quanta of the guest's vibrations, meV": [41, 48, 68], "relaxation volume, Å³": -8.3, "strain energy of the fixed cell, eV": 0.01, "atoms around the guest (x y z from it, Å)": "Si 0.00 1.16 1.74; Si 0.00 1.16 -1.74; Zr -1.80 -1.06 -1.77; Zr -1.80 -1.06 1.77; Zr 1.80 -1.06 -1.77; Zr 1.80 -1.06 1.77; Zr 1.85 2.08 0.00; Zr -1.85 2.08 0.00"}}, "at the Zr vacancy": {"lone vacancy's formation energy, eV": {"r²SCAN": 3.66, "r²SCAN+rVV10": 3.74, "PBEsol": 3.68, "RPBE": 3.37}, "solution energy, with the making of the vacancy, eV": {"from α-rhombohedral B": {"static": {"r²SCAN": 4.65, "r²SCAN+rVV10": 4.66, "PBEsol": 4.5, "RPBE": 4.26}}, "from B₂H₆, leaving H₂": {"static": {"r²SCAN": 4.78, "r²SCAN+rVV10": 4.7, "PBEsol": 4.55, "RPBE": 4.39}, "with zero-point energies": {"r²SCAN": 4.42, "r²SCAN+rVV10": 4.35, "PBEsol": 4.21, "RPBE": 4.05}}}, "binding energy, eV": {"static": {"r²SCAN": 1.45, "r²SCAN+rVV10": 1.51, "PBEsol": 1.55, "RPBE": 1.48}, "with zero-point energies": {"r²SCAN": 1.45, "r²SCAN+rVV10": 1.5, "PBEsol": 1.55, "RPBE": 1.47}}, "agreement": "r²SCAN, r²SCAN+rVV10, PBEsol and RPBE put the static binding energy from 1.45 to 1.55 eV, a spread of 7% of r²SCAN's value.", "log₁₀ of the vacancies per host atom that would trap half of the guests": {"100 °C": {"r²SCAN": -20.6, "r²SCAN+rVV10": -21.4, "PBEsol": -22.0, "RPBE": -21.0}, "400 °C": {"r²SCAN": -11.9, "r²SCAN+rVV10": -12.3, "PBEsol": -12.7, "RPBE": -12.1}, "800 °C": {"r²SCAN": -7.9, "r²SCAN+rVV10": -8.1, "PBEsol": -8.3, "RPBE": -8.0}}, "in r²SCAN": {"form": "The guest is on a site of Si, 0.31 Å from its centre. Site with no atom of its own within 0.7 Å: Zr (2.9 Å from the guest). An atom of Si (2.1 Å from the guest) lies off the sites, or shares one.", "guest's nearest atoms' distances, Å": {"Si": [2.07, 2.08, 2.14], "Zr": [2.69]}, "guest's Bader charge, e": -1.73, "guest's Bader volume, Å³": 14.8, "quanta of the guest's vibrations, meV": [44, 54, 76], "relaxation volume, Å³": -9.5, "strain energy of the fixed cell, eV": 0.02, "atoms around the guest (x y z from it, Å)": "Si -0.07 1.16 1.71; Si -1.30 -1.16 -1.13; Si -0.10 1.15 -1.80; Zr 1.74 -1.08 1.73; Zr 1.77 2.05 -0.06; Zr 1.74 -1.09 -1.82; Zr -1.84 -1.10 1.73; Zr -1.91 2.08 -0.04"}}}, "run_times": ["a perfect crystal, relaxed in r²SCAN in VASP, 5 runs (2 to 12 atoms): 74 to 1,151 s each on 32 vCPUs (AMD EPYC, Intel Xeon).", "a perfect crystal, relaxed in PBEsol in VASP, 4 runs (2 to 12 atoms): 35 to 1,003 s each on 32 vCPUs (AMD EPYC, Intel Xeon).", "a perfect crystal, relaxed in RPBE in VASP, 4 runs (2 to 12 atoms): 33 to 723 s each on 32 vCPUs (AMD EPYC, Intel Xeon).", "a perfect crystal, relaxed in r²SCAN+rVV10 in VASP, 4 runs (2 to 12 atoms): 77 to 1,486 s each on 32 vCPUs (AMD EPYC, Intel Xeon).", "a reference gas, relaxed in r²SCAN in VASP, with its vibrations, 2 runs (2 to 8 atoms): 197 to 926 s each on 16 vCPUs (AMD EPYC).", "a reference gas, relaxed in PBEsol in VASP, with its vibrations, 2 runs (2 to 8 atoms): 195 to 347 s each on 16 vCPUs (AMD EPYC).", "a reference gas, relaxed in RPBE in VASP, with its vibrations, 2 runs (2 to 8 atoms): 90 to 338 s each on 16 vCPUs (AMD EPYC).", "a reference gas, relaxed in r²SCAN+rVV10 in VASP, with its vibrations, 2 runs (2 to 8 atoms): 550 to 2,376 s each on 16 vCPUs (AMD EPYC).", "single points in r²SCAN and r²SCAN+rVV10 in VASP, with Bader charges by critic2, and r²SCAN's levels on the fine mesh, 12 runs (119 to 121 atoms): 2,638 to 8,833 s each on 32 vCPUs (AMD EPYC, Intel Xeon).", "a PBEsol single point in VASP, on the coarse mesh, 12 runs (119 to 121 atoms): 441 to 1,631 s each on 16 vCPUs (AMD EPYC, Intel Xeon).", "a RPBE single point in VASP, on the coarse mesh, 12 runs (119 to 121 atoms): 593 to 1,136 s each on 16 vCPUs (AMD EPYC, Intel Xeon).", "a search for forms and paths with the learned potential PET-MAD-S 1.6, which only proposes structures (121 atoms): 627 s on 8 vCPUs (Intel Xeon).", "a search for forms and paths with the learned potential PET-OMat-S 1.0, which only proposes structures (121 atoms): 615 s on 8 vCPUs (Intel Xeon).", "the choice of the next runs, with any further paths from the learned potential PET-MAD-S 1.6, 7 runs: 2 to 464 s each on 4 vCPUs (AMD EPYC, Intel Xeon).", "a r²SCAN single point in VASP, to screen a proposed structure, 61 runs (119 to 121 atoms): 588 to 2,044 s each on 16 vCPUs (AMD EPYC, Intel Xeon).", "a r²SCAN relaxation in VASP, with the guest's force constants, 6 runs (120 to 121 atoms): 2,207 to 4,520 s each on 32 vCPUs (AMD EPYC, Intel Xeon).", "a r²SCAN search for a saddle in VASP, with the guest's force constants and a descent to its ends, 11 runs (121 atoms): 2,305 to 15,359 s each on 32 vCPUs (AMD EPYC, Intel Xeon).", "a r²SCAN search for a saddle in VASP, from an elastic band, with the guest's force constants and a descent to its ends (121 atoms): 5,152 s on 32 vCPUs (Intel Xeon).", "PBEsol single points in VASP, with and without spin, 4 runs (120 to 121 atoms): 1,740 to 2,308 s each on 16 vCPUs (AMD EPYC, Intel Xeon).", "a search for single sites' forms with the learned potential PET-MAD-S 1.6, which only proposes structures, 2 runs (119 atoms): 429 to 802 s each on 4 vCPUs (AMD EPYC).", "a search for single sites' forms with the learned potential PET-OMat-S 1.0, which only proposes structures, 2 runs (119 atoms): 279 to 476 s each on 4 vCPUs (AMD EPYC).", "a r²SCAN relaxation in VASP, 2 runs (119 atoms): 895 to 1,904 s each on 32 vCPUs (AMD EPYC, Intel Xeon).", "a search for the guest's forms at a vacancy with the learned potential PET-MAD-S 1.6, which only proposes structures, 4 runs (120 atoms): 157 to 497 s each on 8 vCPUs (AMD EPYC, Intel Xeon).", "a search for the guest's forms at a vacancy with the learned potential PET-OMat-S 1.0, which only proposes structures, 2 runs (120 atoms): 91 to 109 s each on 8 vCPUs (Intel Xeon)."]}